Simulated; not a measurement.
{"material": "Pm-3m ErMg(100) on P-3m1 AgBiS₂(10-10)", "family": "metals on semiconductors and insulators", "design": {"substrate": "AgBiS2", "film": "ErMg", "fit": 1}, "method": "Our DFT code. r²SCAN+rVV10 with PAW at 480 eV and a dipole correction, on two stoichiometric slabs that meet at one interface, in vacuum. A metal's slab is about 12 Å thick, and another's about 18 to 22 Å, or less in the densest crystals. The learned potential PET-MAD, with D3, thins the strained film, relaxes each slab's far face, and searches the placings of a few stored endings. It moves a magnetic metal, and some other magnets, only as a whole, and those thin as a usual metal does. For up to three pairs of endings, DFT then relaxes up to 6 Å on each side of the interface, with the rest of the film rigid, and the same atoms of each slab alone. The values are those of the pair with the highest work of separation less the cost of its two cuts, which is the potential's less what the bare slabs gain in DFT. Band edges are the unstrained bulk crystals' in HSE06, plus spin–orbit shifts from r²SCAN in VASP where an element is as heavy as Cu (in a magnet, only with Se, Br, Te or I). They are lined up by the atoms' potentials in each slab's middle, and followed to the interface along any field there. Where a metal's carriers enter r²SCAN's own bands, they are read just behind the relaxed atoms. The crystals were relaxed once beforehand in VASP's r²SCAN+rVV10, and PET-MAD ranked their faces.", "check_against_measurements": {"summary": "The barriers were compared with published measurements on 249 pairs, whatever face was measured and with a pair's two barriers related by its measured gap, and were 0.45 eV off for electrons and 0.53 for holes (root mean square), with the largest misses on wide gaps. Their differences between two substrates under one metal beat predicting none, though for electrons only narrowly without the gaps of over 5 eV, but those between two metals on one substrate didn't: they were 0.44 eV off against 0.38, though 70% of those measured at 0.2 eV or more had the right sign. The works were compared with those of 62 pairs, mostly from liquid drops on ceramics or glass and then raised by 28% (the median by which the solid metals' calculated surface energies exceed their liquids' measured surface tensions), and were 0.76 J/m² too high on average, most of all on nitrides, SiC and diamond, and their differences were worse than predicting none (1.04 against 0.54 J/m²). The dipole is unchecked. Where two metals' barriers were calculated to differ by 0.65 eV or more, the measured difference was typically a third of that, so a ranking of metals is the calculation's, and may not hold in real contacts. The 25 electron barriers that were calculated at 0.6 eV or less, with 1.5 eV or more for holes, were 0.5 eV too low on average. About a fifth of the library was added after this comparison: most of its magnets, ordered alloys and semimetals, every crystal of over 24 atoms, and those with Pr, Nd or a noble gas. Eleven electron barriers with those metals, seven of them Cr's, were then 0.77 eV off, or 0.43 without Cr on BN, which was 2.2 eV too low. Three more were stopped unfinished.", "properties": {"electron barrier": {"bar": "missed, with an error in a change of substrate of 0.63 eV, against a bar of 0.40 and 1.31 for predicting no change", "least_change_taken_as_resolved": "0.65 eV"}, "hole barrier": {"bar": "missed, with an error in a change of substrate of 0.80 eV, against a bar of 0.40 and 1.71 for predicting no change", "least_change_taken_as_resolved": "0.8 eV"}}, "failed": {"a barrier's change between two metals on one substrate": "an error of 0.44 eV, against a bar of 0.40 and 0.38 for predicting no change", "work of separation": "an error in a change of 1.04 J/m², against a bar of 0.45 and 0.54 for predicting no change"}}, "known_limit": "Against measurements of liquid metals on crystals with a gap, this method's works of separation did worse than predicting no change. They are those of ideal, clean faces, and can be many times the measured ones, above all on diamond, SiC and nitrides. Where our DFT code holds a lanthanide's 4f shell in the core, it uses pslibrary's PAW files with an added f projector. That projector was set by agreement with VASP, so a repeat in VASP isn't wholly independent.", "no_result": "In the learned potential PET-MAD the two crystals' atoms mix at once, so the search found no abrupt interface.", "run_times": ["a step, with no result, 2 runs: 388 to 807 s each on 16 vCPUs (AMD EPYC).", "r²SCAN+rVV10 potentials and edges of a bulk crystal in our DFT code (12 atoms): 5 s on 16 vCPUs (AMD EPYC).", "HSE06 band edges of a bulk crystal in our DFT code (12 atoms): 21 s on 16 vCPUs (Intel Xeon)."]}